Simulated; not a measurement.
{"reaction": "Ru(C2H5)Cp(CO) + NH3 → RuH(C2H5)(NH2)Cp(CO)", "what": "Oxidative addition in the gas: the metal inserts into the N–H bond of NH3.", "abbreviations": {"Cp": "cyclopentadienyl, C5H5"}, "about": "One reaction of two uncharged molecules in the gas. The first is a precursor for atomic layer or chemical vapour deposition, a fragment of one or the product of its earlier exchanges, and the other a co-reactant, etchant, by-product or radical that it may meet. Such reactions run where doses overlap, and are only analogues of those on a surface. The reaction was listed by rule, so the same pair may react faster in another way, and its molecules may never have been made. Each is taken as a monomer, though some, such as BH3 and many of Al's, dimerise. Formulas show which atoms are joined, and no multiple bonds.", "method": {"program": "PySCF 2.15.1, in Gaussian basis sets with density fitting. Elements beyond Kr have scalar-relativistic core potentials, and lighter ones no relativity.", "search": "The learned potential OrbMol-v2 searched each molecule's shapes, conformers and spins. It sought the path from random guesses with the bonds half made, and by drawing the free molecules together, and followed each saddle down on both sides. Isomers of one complex are taken to interconvert freely.", "structures": "The lowest few forms of each molecule and the lowest path's saddles were relaxed in ωB97X-D3(BJ), in def2-TZVP with def2-SVP on C and H. So were that path's intermediates, and the reactants' complex and the deepest one where the potential binds them by over 34 kJ/mol, in one whole spin. That functional also gave the harmonic vibrations (by finite differences), the dipoles, the Mayer bond orders and the Hirshfeld charges, whose free atoms are spherical, spin-restricted Hartree–Fock ones.", "energies": "Single points on those structures in def2-TZVPD, with no counterpoise correction. ωB97M-V is the main method, and each molecule has the spin that is lowest in it. Open shells are unrestricted, and so is a singlet saddle, pair's complex or molecule with a partly filled d shell, where ωB97X-D3(BJ) finds that lower. Those states were tested for stability only in that functional, from which the others start. The d⁰ molecules of Cr, Ru and Os were tested too, unless a doubt says otherwise, but are taken as open shells only where all four functionals prefer that by 8 kJ/mol or more, since exact exchange favours it. Other singlet molecules are restricted and untested. r²SCAN has no exact exchange, and usually puts barriers too low. Spin–orbit coupling is left out, but for the levels of free O, OH and halogen atoms, which are from separate first-order PBE0 runs in our DFT code.", "thermal_terms": "Ideal gases at 1 bar, of rigid rotors with unscaled harmonic vibrations, each in one conformer. The entropy of modes under about 100 cm⁻¹ is damped by Grimme's formula. All the methods share these terms.", "rates": "Transition-state theory from the free reactants over each saddle, with Eckart's tunnelling. That is in series with their meeting, as hard spheres 5 Å across, and with the products' parting, by detailed balance with such a meeting (or for a single product, with its falling apart at kT/h). They're forward rates, in the limit of high pressure, with any complex in a steady state. An error of 10 kJ/mol changes one eightfold at 300 °C. The shared entropies' error can be tenfold too, and isn't in the spread."}, "known_errors": ["Against measurements on small molecules, ωB97M-V missed three of our five marks. Its reaction enthalpies are off by 7 kJ/mol on average (8%) in 27 cases with no transition metal, which passed, and by 20 (24%) in 14 with one, which missed. Its 16 rates of abstraction are off threefold on average, which passed. Its 12 other rates are off twentyfold, and their changes between like cases by 106%, which missed. The worst are its only two of transition metals: Ti(NMe2)4 with NH3 is ten million times too slow, for no known reason, and Fe(CO)4 with H2, which changes spin, 20,000 times too fast. Its 20 activation energies are off by 7 kJ/mol (42%), which missed. In that order CCSD(T), which lacks that Ti case, is off by 6%, 16%, elevenfold, eightfold and 21%. Four more cases have no calculated rate. Nearly all the rates are of silanes and germanes, and none is of Mo, W, Ru, Rh or Ir, nor of an exchange between centres, a silylation, an addition to an oxo or a transfer of O.", "In 47 random cases with a rate, most of them small, a separate search from other random starts gave one over ten times higher in 1 (2%), by 300,000 times, and over ten times lower in 2.", "DFT refines only the potential's lowest saddle for a stage, unless that fails. "], "molecules": {"Ru(C2H5)Cp(CO)": {"spin": "singlet", "charges_e": ["Ru +0.29"], "dipole_D": 2.5, "symmetry_number": 1}, "NH3": {"spin": "singlet", "reacting_bonds": ["N–H 1.01 Å, order 1.00"], "charges_e": ["N -0.33"], "dipole_D": 1.7, "symmetry_number": 3}, "RuH(C2H5)(NH2)Cp(CO)": {"spin": "singlet", "reacting_bonds": ["Ru–N 2.06 Å, order 0.90", "Ru–H 1.57 Å, order 0.76"], "charges_e": ["Ru +0.41"], "dipole_D": 2.44, "symmetry_number": 1}}, "the_parted_bond_in_the_product": "N–H 2.21 Å, order 0.05", "reaction_enthalpy_at_298_K_kJ_mol": {"ωB97M-V": 80.1, "PW6B95-D3(BJ)": 83.6, "PBE0-D3(BJ)": 75.7, "r²SCAN-D4": 52.9, "range": "30.7 kJ/mol, 42% of their mean size", "signs": "agree"}, "of_which_zero_point_kJ_mol": 7.2, "reaction_entropy_at_298_K_J_mol_K": -150.9, "ωB97M-V_reaction_free_energy_at_1_bar_kJ_mol": {"100 °C": 136.5, "200 °C": 151.4, "300 °C": 166.1, "400 °C": 180.6}, "paths": [{"whole_spin": "singlet", "tries": 276, "path": "The lowest found. A lower one may exist.", "stages": [{"saddle_between": "the reactants' complex and the product, by descents on the potential, whose saddle is like this one", "imaginary_mode_cm-1": "914i", "enthalpy_over_the_free_reactants_at_298_K_kJ_mol": {"ωB97M-V": 103.0, "PW6B95-D3(BJ)": 106.3, "PBE0-D3(BJ)": 96.3, "r²SCAN-D4": 76.8, "range": "29.5 kJ/mol, 31% of their mean size", "signs": "agree"}, "of_which_zero_point_kJ_mol": 1.5, "entropy_at_298_K_J_mol_K": -149.7, "parting": ["N–H 1.60 Å, order 0.30"], "forming": ["Ru–N 2.13 Å, order 0.63", "Ru–H 1.58 Å, order 0.59"], "charge_on_the_first_reactants_atoms_e": 0.14, "structure_Å": "Ru 0.00 0.00 0.00; C 0.30 0.88 -1.91; H 0.98 0.18 -2.42; H 0.87 1.82 -1.79; C -0.95 1.15 -2.74; H -0.69 1.59 -3.72; H -1.52 0.22 -2.95; H -1.64 1.85 -2.24; C 0.28 -2.28 -0.16; H 1.24 -2.73 -0.38; C -0.21 -1.93 1.15; H 0.29 -2.13 2.09; C -1.48 -1.32 0.99; H -2.13 -0.96 1.79; C -1.77 -1.25 -0.42; H -2.68 -0.86 -0.87; C -0.68 -1.88 -1.11; H -0.59 -1.98 -2.19; C -0.70 1.65 0.39; O -1.16 2.68 0.62; N 2.10 0.37 0.02; H 2.64 0.07 0.83; H 2.32 1.35 -0.12; H 0.97 0.51 1.14"}], "lowest_complexes_found": [{"what": "the reactants' complex", "enthalpy_over_the_free_reactants_at_298_K_kJ_mol": {"ωB97M-V": -52.1, "PW6B95-D3(BJ)": -44.9, "PBE0-D3(BJ)": -49.1, "r²SCAN-D4": -50.1, "range": "7.2 kJ/mol, 15% of their mean size", "signs": "agree"}, "entropy_at_298_K_J_mol_K": -139.7, "parting": ["N–H 1.02 Å, order 0.96"], "forming": ["Ru–N 2.15 Å, order 0.44", "Ru–H 2.66 Å, order 0.02"], "charge_on_the_first_reactants_atoms_e": -0.23}]}], "rates": {"°C": [100, 200, 300, 400], "log10_rate_constant_cm3_per_molecule_and_s": {"ωB97M-V": [-28.4, -25.3, -23.2, -21.6], "PW6B95-D3(BJ)": [-28.9, -25.6, -23.5, -21.9], "PBE0-D3(BJ)": [-27.5, -24.5, -22.5, -21.1], "r²SCAN-D4": [-24.8, -22.4, -20.8, -19.6], "range": [4.1, 3.2, 2.7, 2.3]}, "ωB97M-V_log10_chance_per_collision": [-19.2, -16.1, -14.0, -12.5], "ωB97M-V_limited_at_300_°C_by": "a saddle", "ωB97M-V_tunnelling_factor_at_the_highest_saddle": [1.7, 1.4, 1.3, 1.2]}, "doubts": ["A single product has to lose its energy in collisions, so at a reactor's low pressure the rate can be far lower, or the product may fall apart in another way."], "run_times": ["search over shapes, conformers and spins, with the learned potential OrbMol-v2, 3 runs (4 to 24 atoms): 12 to 231 s each on 4 vCPUs (AMD EPYC).", "ωB97X-D3(BJ) relaxations and vibrations, and single points in four functionals, in PySCF, 2 runs (20 to 24 atoms): 1,433 to 4,072 s each on 8 vCPUs (AMD EPYC).", "ωB97X-D3(BJ) relaxations and vibrations, and single points in four functionals, in PySCF (4 atoms): 16 s on 4 vCPUs (AMD EPYC).", "search for a reaction's path, with the learned potential OrbMol-v2, 3 runs (24 atoms): 675 to 895 s each on 16 vCPUs (AMD EPYC, Intel Xeon).", "ωB97X-D3(BJ) saddle search and vibrations, and single points in four functionals, in PySCF (24 atoms): 1,940 s on 8 vCPUs (AMD EPYC).", "ωB97X-D3(BJ) relaxation of a complex, its vibrations, and single points in four functionals, in PySCF (24 atoms): 2,970 s on 8 vCPUs (AMD EPYC)."]}